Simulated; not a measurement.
{"series": "In at the Σ9 (221)[1-10] symmetric tilt boundary of fcc metals", "what_changes": "the host", "about": "These values are gathered from the members' own records, and the series may have further members that aren't given here. A pair of members is compared in the methods that have both. The methods disagree on it if two put it in opposite orders, each by more than any stated margin, and it's otherwise too close to tell if one is within that margin. Signs are counted likewise. A percentage is null where the mean size is within the margin. Agreement between methods doesn't show that they're right.", "quantities": [{"quantity": "segregation energy, in eV: the guest's lowest form at the boundary less its lowest in the bulk, so negative where it's bound", "methods_and_checks": [{"for": ["Ni"], "about": "In our tests on 14 cases in metals, twice the area moved the lowest segregation energy by 0.04 eV on average (6% of the mean size, and at most 0.20 eV), and the change in the work of separation by 0.05 eV on average (5% of the mean size, and at most 0.39 eV). Harder searches on other potentials found a form over 0.05 eV lower, in the bulk or at the boundary, in none of 40 random cases, and on the faces in 1 of 40. This sort missed its lab check, of segregation energies in metals. Differences between guests' enthalpies in one metal were off by 0.43 eV, or 139% of their measured size. The median of three of our higher-energy boundaries stood for a polycrystal. Ours is the lowest site's energy at 0 K, while a measurement is made hot, and averages over many sites."}, {"for": ["Cu"], "about": "r²SCAN relaxations, from a learned potential's search, with the other methods as single points on those structures, scaled to their own lattices. They're at 0 K, with one guest in a small periodic cell. In our tests on 14 cases in metals, twice the area moved the lowest segregation energy by 0.04 eV on average (6% of the mean size, and at most 0.20 eV), and the change in the work of separation by 0.05 eV on average (5% of the mean size, and at most 0.39 eV). Harder searches on other potentials found a form over 0.05 eV lower, in the bulk or at the boundary, in none of 40 random cases, and on the faces in 1 of 40. This sort missed its lab check, of segregation energies in metals. Differences between guests' enthalpies in one metal were off by 0.43 eV, or 139% of their measured size. The median of three of our higher-energy boundaries stood for a polycrystal. Ours is the lowest site's energy at 0 K, while a measurement is made hot, and averages over many sites."}], "members": [{"member": "Ni"}, {"member": "Cu", "r²SCAN": -0.33, "PBEsol": -0.36, "RPBE": -0.27}]}, {"quantity": "change in the ideal work of separation, in eV for each guest, when the boundary is parted into two free faces, with the guest in its lowest form on or just under either face", "methods_and_checks": [{"for": ["Ni"], "about": "In our tests on 14 cases in metals, twice the area moved the lowest segregation energy by 0.04 eV on average (6% of the mean size, and at most 0.20 eV), and the change in the work of separation by 0.05 eV on average (5% of the mean size, and at most 0.39 eV). Harder searches on other potentials found a form over 0.05 eV lower, in the bulk or at the boundary, in none of 40 random cases, and on the faces in 1 of 40. This sort passed its lab check, of the sign of a guest's effect on cohesion in metals. Most of those measurements are loose, and the size of the change is unchecked."}, {"for": ["Cu"], "about": "r²SCAN relaxations, from a learned potential's search, with the other methods as single points on those structures, scaled to their own lattices. They're at 0 K, with one guest in a small periodic cell. In our tests on 14 cases in metals, twice the area moved the lowest segregation energy by 0.04 eV on average (6% of the mean size, and at most 0.20 eV), and the change in the work of separation by 0.05 eV on average (5% of the mean size, and at most 0.39 eV). Harder searches on other potentials found a form over 0.05 eV lower, in the bulk or at the boundary, in none of 40 random cases, and on the faces in 1 of 40. This sort passed its lab check, of the sign of a guest's effect on cohesion in metals. Most of those measurements are loose, and the size of the change is unchecked."}], "members": [{"member": "Ni"}, {"member": "Cu", "r²SCAN": -0.95, "PBEsol": -0.9, "RPBE": -0.78}]}]}